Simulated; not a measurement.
{"material": "C2/c Bi₂Se₃O₁₀(110) on I4/mmm Bi₂O₂Se(103)", "family": "junctions of semiconductors and insulators", "design": {"substrate": "Bi2O2Se", "film": "Bi2Se3O10", "fit": 1}, "method": "One abrupt interface between two stoichiometric slabs in vacuum, at 0 K, with the film strained to the substrate. Indices are on the axes of each space group's standard setting. Each crystal was relaxed beforehand in r²SCAN+rVV10 in VASP. The learned potential PET-MAD ranked its faces and endings, and with D3 chose the arrangement, and but for magnetic metals and some other magnets set the film's thinning and inner displacements and each slab's far face, which DFT holds as they are. r²SCAN+rVV10 in our DFT code (PAW, 480 eV, dipole correction) relaxed up to 6 Å on each side of the interface, and the same atoms of each slab alone, for up to three pairs of endings. The values are those of the pair with the highest work of separation less the cost of its two cuts, which is the potential's less what the bare slabs gain in DFT. Band edges are those of the unstrained bulk crystals in HSE06, plus any spin–orbit shift, lined up by the atoms' potentials in each slab's middle, and followed to the interface along any field there. The spin–orbit shifts of Bi₂O₂Se and Bi₂Se₃O₁₀ are HSE06's own, on that build. They're how far the whole zone's edges move, against the mean potential, when the coupling is turned on.", "check_against_measurements": {"summary": "The valence offsets were compared with published measurements on 103 pairs, whatever face was measured, and the conduction offsets on 40, many of them derived from measured gaps. They were 0.91 and 0.93 eV off (root mean square). Half of the valence offsets were within 0.38 eV, but 19 missed by over 1 eV, and the worst by 3.9 eV. Sorted afterwards, those with a face that is said to be made neutral by a partly filled plane, or with a warning of a field, did no better than predicting no change, and those with a gap of over 6 eV were about 1.2 eV off. The work and the dipole are unchecked. About a fifth of the library was added after this comparison: most of its magnets, ordered alloys and semimetals, every crystal of over 24 atoms, and those with Pr, Nd or a noble gas.", "properties": {"valence offset": {"bar": "missed, with a mean error in a change of 0.92 eV, against a bar of 0.35 and 1.76 for predicting no change", "least_change_taken_as_resolved": "0.95 eV"}, "conduction offset": {"bar": "missed, with a mean error in a change of 0.70 eV, against a bar of 0.35 and 1.42 for predicting no change", "least_change_taken_as_resolved": "0.95 eV"}}}, "known_limit": "Our DFT code often warns that a k-mesh, which is shifted off Γ, lacks the crystal's symmetry. For 107 bulk crystals with that warning, the HSE06 gaps were within 0.1 eV of VASP's. Its effect on the slabs is untested.", "warnings": ["Only those faces of Bi₂Se₃O₁₀ that have small cells were tried, so it may have one of lower energy.", "Nothing tests how far the two crystals would react in time, or whether this interface could be grown. Other faces, endings or oxygen contents can give very different values."], "caution": "Some of these results are doubtful; see the notes after them.", "substrate": {"formula": "Bi2O2Se", "space_group": "I4/mmm", "lattice_lengths_A": [3.884, 3.884, 12.224], "face": "(103)", "cells_in_the_ending": 1, "outer_planes_before_relaxing": "O, BiSe at 0.6 Å, Bi at 0.9 Å, O at 1.4 Å", "on_the_relaxed_bare_face": "each element's outermost atom lies at a depth of 0.0 Å for O, 0.6 Å for Bi and 0.8 Å for Se", "hse06_gap_eV": 0.86, "r2scan_rvv10_gap_without_spin_orbit_coupling_eV": 0.85, "spin_orbit_coupling_included": true, "bare_ionisation_energy_eV": 5.47, "bare_electron_affinity_eV": 4.62}, "film": {"formula": "Bi2Se3O10", "space_group": "C2/c", "lattice_lengths_A": [15.754, 7.417, 8.029], "face": "(110)", "cells_in_the_ending": 1, "outer_planes_before_relaxing": "O, O at 0.3 Å, Se at 0.6 Å, O at 1.0 Å (the cut goes through a plane of O₂, and leaves it partly filled, with O)", "on_the_relaxed_bare_face": "each element's outermost atom lies at a depth of 0.0 Å for O, 0.4 Å for Se and 1.9 Å for Bi", "note": "The lattice lengths are the unstrained crystal's, and the bare levels the strained film's.", "hse06_gap_eV": 4.45, "r2scan_rvv10_gap_without_spin_orbit_coupling_eV": 3.95, "spin_orbit_coupling_included": true, "bare_ionisation_energy_eV": 7.94, "bare_electron_affinity_eV": 3.49}, "fit": "2 cells of Bi₂Se₃O₁₀(110) on 4 of Bi₂O₂Se(103), with [1-10] along [3-1-1], in 131.2 Å² and 340 atoms; the film is strained by +1.5% and −1.3% in the plane and +0.5% along its normal", "values": {"valence_offset_eV": -1.7, "conduction_offset_eV": 1.89, "work_of_separation_J_per_m2": 0.51, "shortest_distance_across_A": 2.11, "interface_dipole_eV": 0.76, "alignment": "straddling (type I), with the lower conduction edge in Bi₂O₂Se and the higher valence edge in Bi₂O₂Se"}, "standard_errors": {}, "definitions": {"valence_offset_eV": "The film's valence edge less the substrate's.", "conduction_offset_eV": "The film's conduction edge less the substrate's.", "work_of_separation_J_per_m2": "The energy to part the interface into two relaxed slabs, with the film still strained.", "shortest_distance_across_A": "The shortest distance between an atom of the substrate and one of the film.", "interface_dipole_eV": "How far joining raises the film's levels against the substrate's, from where a common vacuum level puts them."}, "search": ["the learned potential PET-MAD, with D3's dispersion, relaxed 32 placings, and has a work of separation of 0.52 J/m² for this one", "Bi₂O₂Se ends, before relaxing and in one cell of its face, in O, BiSe at 0.6 Å, Bi at 0.9 Å, O at 1.4 Å", "Bi₂Se₃O₁₀ ends, before relaxing and in one cell of its face, in O, O at 0.3 Å, Se at 0.6 Å, O at 1.0 Å (the cut goes through a plane of O₂, and leaves it partly filled, with O)"], "other_endings": [], "bonding": "shortest distance across 2.11 Å (Bi–O, the film's atom first); contacts within 1.17 times their covalent radii and 0.7 Å of both atoms' shortest: Bi–O 0.8 per nm² at 2.11 Å, O–Bi 0.8 per nm² at 2.38 Å, Bi–Se 0.8 per nm² at 2.77 Å", "structure": {"cell_A": [[1.942, 8.444, 0.0], [-15.538, 0.0, 0.0], [0.0, 0.0, 56.0]], "symbols": "O Bi Se Bi O O Bi Se Bi O O Bi Se Bi O O Bi Se Bi O O Bi Se Bi O O Bi Se Bi O O Bi Se Bi O O Bi Se Bi O O Bi Se Bi O O Bi Se Bi O O Bi Se Bi O O Bi Se Bi O O Bi Se Bi O O Bi Se Bi O O Bi Se Bi O O Bi Se Bi O O Bi Se Bi O O Bi Se Bi O O Bi Se Bi O O Bi Se Bi O O Bi Se Bi O O Bi Se Bi O O Bi Se Bi O O Bi Se Bi O O Bi Se Bi O O Bi Se Bi O O Bi Se Bi O O Bi Se Bi O O Bi Se Bi O O Bi Se Bi O O Bi Se Bi O O Bi Se Bi O O O Se O Bi Se O O O O Se O O O Bi Bi O O O Se O O O O Se Bi O Se O O O O Se O Bi Se O O O O Se O O O Bi Bi O O O Se O O O O Se Bi O Se O O O O Se O Bi Se O O O O Se O O O Bi Bi O O O Se O O O O Se Bi O Se O O O O Se O Bi Se O O O O Se O O O Bi Bi O O O Se O O O O Se Bi O Se O O O O Se O Bi Se O O O O Se O O O Bi Bi O O O Se O O O O Se Bi O Se O O O O Se O Bi Se O O O O Se O O O Bi Bi O O O Se O O O O Se Bi O Se O O", "substrate_atoms": 160, "positions_from_the_learned_potential_A": [[-9.74, 6.69, 6.84], [-9.73, 4.45, 7.36], [-11.67, 1.99, 7.63], [-11.73, 7.52, 7.67], [-11.67, 5.38, 8.17], [-9.72, 4.14, 9.56], [-9.72, 1.85, 9.96], [-9.69, 7.63, 10.19], [-11.66, 4.98, 10.51], [-11.66, 2.8, 10.98], [-9.71, 1.41, 12.34], [-11.65, 7.6, 12.88], [-9.71, 4.96, 13.05], [-11.65, 2.32, 13.21], [-11.65, 0.07, 13.75], [-11.65, 7.17, 15.16], [-11.65, 4.92, 15.69], [-9.71, 2.28, 15.86], [-9.71, 8.08, 16.03], [-9.71, 5.83, 16.56], [-11.65, 4.49, 17.97], [-11.65, 2.24, 18.5], [-11.65, 8.04, 18.67], [-9.71, 5.4, 18.84], [-9.71, 3.15, 19.37], [-11.65, 1.81, 20.78], [-9.71, 8.0, 21.31], [-11.65, 5.36, 21.48], [-9.71, 2.72, 21.65], [-9.71, 0.47, 22.18], [-9.67, 7.55, 23.59], [-9.68, 5.37, 24.08], [-11.62, 2.67, 24.36], [-7.67, 8.4, 24.49], [-11.65, 6.25, 24.95], [-9.79, 4.93, 26.36], [-10.04, 2.7, 26.8], [-11.67, 0.02, 27.33], [-11.65, 5.85, 27.16], [-11.75, 3.65, 27.78], [-5.86, 6.69, 6.84], [-5.85, 4.45, 7.36], [-7.78, 1.99, 7.63], [-7.85, 7.52, 7.67], [-7.79, 5.38, 8.17], [-5.84, 4.14, 9.56], [-5.83, 1.85, 9.96], [-5.8, 7.63, 10.19], [-7.78, 4.98, 10.51], [-7.78, 2.8, 10.98], [-5.83, 1.41, 12.34], [-7.77, 7.6, 12.88], [-5.83, 4.96, 13.05], [-7.77, 2.32, 13.21], [-7.77, 0.07, 13.75], [-7.77, 7.17, 15.16], [-7.77, 4.92, 15.69], [-5.83, 2.28, 15.86], [-5.83, 8.08, 16.03], [-5.83, 5.83, 16.56], [-7.77, 4.49, 17.97], [-7.77, 2.24, 18.5], [-7.77, 8.04, 18.67], [-5.83, 5.4, 18.84], [-5.83, 3.15, 19.37], [-7.77, 1.81, 20.78], [-5.83, 8.0, 21.31], [-7.77, 5.36, 21.48], [-5.83, 2.72, 21.65], [-5.83, 0.47, 22.18], [-5.82, 7.54, 23.56], [-5.81, 5.24, 24.23], [-7.77, 2.67, 24.27], [-5.81, 0.01, 24.44], [-7.75, 6.19, 25.03], [-5.82, 4.81, 26.47], [-6.17, 2.53, 26.79], [-5.8, 8.38, 27.01], [-7.76, 5.71, 27.4], [-7.94, 3.49, 27.58], [-1.97, 6.69, 6.84], [-1.97, 4.45, 7.36], [-3.9, 1.99, 7.63], [-3.96, 7.52, 7.67], [-3.9, 5.38, 8.17], [-1.95, 4.14, 9.56], [-1.95, 1.85, 9.96], [-1.92, 7.63, 10.19], [-3.9, 4.98, 10.51], [-3.89, 2.8, 10.98], [-1.94, 1.41, 12.34], [-3.88, 7.6, 12.88], [-1.94, 4.96, 13.05], [-3.88, 2.32, 13.21], [-3.88, 0.07, 13.75], [-3.88, 7.17, 15.16], [-3.88, 4.92, 15.69], [-1.94, 2.28, 15.86], [-1.94, 8.08, 16.03], [-1.94, 5.83, 16.56], [-3.88, 4.49, 17.97], [-3.88, 2.24, 18.5], [-3.88, 8.04, 18.67], [-1.94, 5.4, 18.84], [-1.94, 3.15, 19.37], [-3.88, 1.81, 20.78], [-1.94, 8.0, 21.31], [-3.88, 5.36, 21.48], [-1.94, 2.72, 21.65], [-1.94, 0.47, 22.18], [-1.99, 7.52, 23.55], [-1.95, 5.29, 24.17], [-3.9, 2.67, 24.27], [-1.97, 0.14, 24.5], [-3.9, 6.22, 25.04], [-1.99, 4.93, 26.39], [-1.84, 2.98, 27.44], [-2.0, 8.25, 27.07], [-3.82, 6.07, 27.29], [-2.89, 4.26, 28.75], [-13.62, 6.69, 6.84], [-13.62, 4.45, 7.36], [-0.01, 1.99, 7.63], [-0.08, 7.52, 7.67], [-0.02, 5.38, 8.17], [-13.61, 4.14, 9.56], [-13.6, 1.85, 9.96], [-13.57, 7.63, 10.19], [-0.01, 4.98, 10.51], [-0.01, 2.8, 10.98], [-13.6, 1.41, 12.34], [-0.0, 7.6, 12.88], [-13.6, 4.96, 13.05], [-0.0, 2.32, 13.21], [-0.0, 0.07, 13.75], [-0.0, 7.17, 15.16], [-0.0, 4.92, 15.69], [-13.6, 2.28, 15.86], [-13.6, 8.08, 16.03], [-13.6, 5.83, 16.56], [-0.0, 4.49, 17.97], [-0.0, 2.24, 18.5], [-0.0, 8.04, 18.67], [-13.6, 5.4, 18.84], [-13.6, 3.15, 19.37], [-0.0, 1.81, 20.78], [-13.6, 8.0, 21.31], [0.0, 5.36, 21.48], [-13.6, 2.72, 21.65], [-13.6, 0.47, 22.18], [-13.6, 7.6, 23.54], [-13.66, 5.37, 24.1], [0.06, 2.69, 24.32], [-13.68, 0.06, 24.48], [-0.04, 6.27, 24.98], [-13.61, 4.95, 26.34], [-13.76, 2.86, 26.93], [1.86, 8.36, 26.7], [-0.01, 6.28, 27.27], [0.08, 3.64, 27.98], [-3.6, 1.4, 49.16], [-7.8, 5.06, 48.58], [-8.87, 6.31, 48.79], [-5.55, 3.62, 47.9], [-4.83, 1.59, 47.29], [-4.94, 5.22, 47.76], [-4.75, 8.05, 47.4], [-3.34, 4.96, 47.31], [-9.4, 0.18, 47.45], [-9.32, 6.47, 47.05], [-7.93, 0.44, 46.73], [-1.68, 8.03, 46.61], [-7.45, 2.02, 46.83], [-5.78, 5.6, 46.28], [-7.65, 4.38, 46.14], [-9.04, 8.22, 45.63], [-4.27, 2.87, 45.3], [-2.84, 6.19, 44.9], [-8.26, 0.08, 45.14], [-2.11, 7.66, 45.04], [-7.96, 6.03, 44.54], [-9.46, 3.5, 44.19], [-6.59, 3.56, 44.25], [-5.25, 0.24, 44.53], [-5.09, 2.99, 43.78], [-5.18, 6.94, 43.69], [-4.31, 4.47, 43.26], [-8.19, 5.56, 42.86], [-10.03, 0.58, 42.85], [-9.52, 6.57, 42.53], [-7.33, 0.4, 42.56], [-6.83, 6.39, 42.23], [-8.67, 1.41, 42.23], [-3.81, 6.72, 41.83], [-2.99, 4.27, 41.41], [-3.01, 8.18, 41.23], [-4.89, 2.66, 40.87], [-10.25, 3.24, 40.85], [-7.5, 3.61, 40.69], [-8.83, 0.92, 40.53], [-6.01, 3.5, 39.99], [-8.63, 7.0, 39.91], [-5.26, 4.96, 39.81], [-3.81, 8.29, 39.72], [-5.82, 7.25, 39.46], [-9.17, 2.55, 38.99], [-2.43, 5.72, 38.73], [-9.73, 4.83, 38.63], [-6.36, 2.8, 38.53], [-8.98, 6.3, 38.46], [-8.09, 0.43, 37.91], [-7.49, 6.19, 37.75], [-4.74, 6.56, 37.6], [-3.3, 2.91, 37.57], [-3.24, 5.84, 37.22], [-5.21, 1.3, 37.03], [-2.44, 7.3, 36.62], [-6.32, 8.39, 36.22], [-8.16, 3.41, 36.21], [-9.6, 0.96, 35.89], [-5.46, 3.23, 35.92], [-6.9, 0.78, 35.59], [-6.8, 4.24, 35.58], [-3.88, 1.11, 35.18], [-9.86, 2.86, 34.79], [-3.11, 2.58, 34.63], [-3.01, 5.51, 34.06], [-8.45, 6.23, 34.12], [-5.52, 6.6, 33.9], [-7.03, 3.82, 33.91], [-4.05, 6.42, 33.16], [-8.91, 1.43, 32.95], [-3.25, 7.87, 33.04], [-3.97, 2.74, 33.17], [-6.0, 1.63, 32.81], [-7.19, 5.57, 32.38], [-9.17, 4.6, 31.67], [-7.79, 7.73, 31.46], [-4.4, 5.8, 31.68], [-9.0, 0.79, 31.43], [-6.21, 3.46, 31.43], [-7.4, 0.65, 31.01], [-4.68, 1.33, 31.03], [-9.91, 1.64, 30.37], [-10.37, 4.61, 30.49], [-3.5, 3.58, 30.69], [-9.8, 5.79, 29.31], [-6.95, 3.42, 29.84], [-6.91, 5.11, 29.64], [-5.54, 2.98, 28.95], [-10.4, 5.63, 49.16], [-1.01, 0.84, 48.58], [-2.08, 2.08, 48.79], [-12.35, 7.84, 47.9], [-11.63, 5.82, 47.29], [-13.68, 1.0, 47.76], [-13.49, 3.83, 47.4], [-12.08, 0.74, 47.31], [-0.66, 4.41, 47.45], [-2.52, 2.25, 47.05], [0.81, 4.66, 46.73], [-10.42, 3.81, 46.61], [1.29, 6.24, 46.83], [-14.52, 1.37, 46.28], [-0.85, 0.15, 46.14], [-2.24, 4.0, 45.63], [-11.07, 7.09, 45.3], [-11.58, 1.96, 44.9], [0.48, 4.3, 45.14], [-10.85, 3.44, 45.04], [-1.16, 1.81, 44.54], [-0.72, 7.72, 44.19], [-13.39, 7.79, 44.25], [-12.05, 4.46, 44.53], [-11.89, 7.21, 43.78], [-13.92, 2.72, 43.69], [-13.05, 0.25, 43.26], [-1.39, 1.34, 42.86], [-1.29, 4.8, 42.85], [-2.72, 2.35, 42.53], [-14.13, 4.62, 42.56], [-0.03, 2.17, 42.23], [0.07, 5.63, 42.23], [-12.55, 2.5, 41.83], [-11.73, 0.05, 41.41], [-11.75, 3.96, 41.23], [-11.69, 6.88, 40.87], [-1.51, 7.46, 40.85], [1.24, 7.83, 40.69], [-0.09, 5.14, 40.53], [-12.81, 7.72, 39.99], [-1.83, 2.78, 39.91], [-14.0, 0.74, 39.81], [-12.55, 4.07, 39.72], [-14.56, 3.03, 39.46], [-0.43, 6.77, 38.99], [-11.17, 1.5, 38.73], [-2.93, 0.61, 38.63], [-13.16, 7.02, 38.53], [-2.18, 2.08, 38.46], [0.65, 4.66, 37.91], [-0.69, 1.97, 37.75], [-13.48, 2.34, 37.6], [-10.1, 7.14, 37.57], [-11.98, 1.62, 37.22], [-12.0, 5.52, 37.03], [-11.18, 3.08, 36.62], [0.48, 4.17, 36.22], [0.58, 7.63, 36.21], [-0.86, 5.18, 35.89], [-12.26, 7.45, 35.92], [-13.7, 5.0, 35.59], [-0.01, 0.02, 35.58], [-10.68, 5.33, 35.18], [-1.11, 7.07, 34.76], [-9.94, 6.85, 34.63], [-11.76, 1.31, 34.11], [-1.6, 1.91, 34.18], [-14.24, 2.34, 33.69], [1.73, 8.01, 33.91], [-12.74, 2.1, 33.04], [-0.04, 5.48, 33.23], [-11.94, 3.53, 32.78], [-10.85, 7.02, 33.21], [-12.77, 5.83, 33.0], [-0.54, 1.19, 32.37], [-2.52, 0.22, 32.1], [-1.3, 3.52, 31.78], [-12.98, 1.3, 31.62], [-0.38, 4.94, 31.69], [-13.54, 7.33, 31.56], [-14.44, 4.59, 31.08], [-11.53, 5.72, 31.09], [-1.34, 5.93, 30.84], [-3.32, 0.35, 30.59], [-10.12, 8.04, 30.06], [-2.45, 1.72, 29.94], [-13.45, 7.0, 29.87], [0.67, 7.71, 29.38], [-12.23, 8.19, 29.49]], "relaxed_positions_A": [[-9.74, 6.69, 6.84], [-9.73, 4.45, 7.36], [-11.67, 1.99, 7.63], [-11.73, 7.52, 7.67], [-11.67, 5.38, 8.17], [-9.72, 4.14, 9.56], [-9.72, 1.85, 9.96], [-9.69, 7.63, 10.19], [-11.66, 4.98, 10.51], [-11.66, 2.8, 10.98], [-9.71, 1.41, 12.34], [-11.65, 7.6, 12.88], [-9.71, 4.96, 13.05], [-11.65, 2.32, 13.21], [-11.65, 0.07, 13.75], [-11.65, 7.17, 15.16], [-11.65, 4.92, 15.69], [-9.71, 2.28, 15.86], [-9.71, 8.08, 16.03], [-9.71, 5.83, 16.56], [-11.65, 4.49, 17.97], [-11.65, 2.24, 18.5], [-11.65, 8.04, 18.67], [-9.71, 5.4, 18.84], [-9.71, 3.15, 19.37], [-11.65, 1.81, 20.78], [-9.71, 8.0, 21.31], [-11.65, 5.36, 21.48], [-9.71, 2.72, 21.65], [-9.71, 0.47, 22.18], [-9.66, 7.55, 23.59], [-9.7, 5.38, 24.09], [-11.61, 2.67, 24.42], [-7.69, 8.41, 24.47], [-11.64, 6.25, 24.97], [-9.79, 4.93, 26.39], [-10.03, 2.73, 26.86], [-11.64, -0.01, 27.39], [-11.66, 5.86, 27.19], [-11.75, 3.66, 27.82], [-5.86, 6.69, 6.84], [-5.85, 4.45, 7.36], [-7.78, 1.99, 7.63], [-7.85, 7.52, 7.67], [-7.79, 5.38, 8.17], [-5.84, 4.14, 9.56], [-5.83, 1.85, 9.96], [-5.8, 7.63, 10.19], [-7.78, 4.98, 10.51], [-7.78, 2.8, 10.98], [-5.83, 1.41, 12.34], [-7.77, 7.6, 12.88], [-5.83, 4.96, 13.05], [-7.77, 2.32, 13.21], [-7.77, 0.07, 13.75], [-7.77, 7.17, 15.16], [-7.77, 4.92, 15.69], [-5.83, 2.28, 15.86], [-5.83, 8.08, 16.03], [-5.83, 5.83, 16.56], [-7.77, 4.49, 17.97], [-7.77, 2.24, 18.5], [-7.77, 8.04, 18.67], [-5.83, 5.4, 18.84], [-5.83, 3.15, 19.37], [-7.77, 1.81, 20.78], [-5.83, 8.0, 21.31], [-7.77, 5.36, 21.48], [-5.83, 2.72, 21.65], [-5.83, 0.47, 22.18], [-5.83, 7.54, 23.57], [-5.81, 5.27, 24.22], [-7.77, 2.66, 24.33], [-5.79, 0.03, 24.43], [-7.77, 6.2, 25.05], [-5.82, 4.82, 26.47], [-6.15, 2.59, 26.77], [-5.78, 8.31, 27.04], [-7.76, 5.74, 27.38], [-7.91, 3.5, 27.62], [-1.97, 6.69, 6.84], [-1.97, 4.45, 7.36], [-3.9, 1.99, 7.63], [-3.96, 7.52, 7.67], [-3.9, 5.38, 8.17], [-1.95, 4.14, 9.56], [-1.95, 1.85, 9.96], [-1.92, 7.63, 10.19], [-3.9, 4.98, 10.51], [-3.89, 2.8, 10.98], [-1.94, 1.41, 12.34], [-3.88, 7.6, 12.88], [-1.94, 4.96, 13.05], [-3.88, 2.32, 13.21], [-3.88, 0.07, 13.75], [-3.88, 7.17, 15.16], [-3.88, 4.92, 15.69], [-1.94, 2.28, 15.86], [-1.94, 8.08, 16.03], [-1.94, 5.83, 16.56], [-3.88, 4.49, 17.97], [-3.88, 2.24, 18.5], [-3.88, 8.04, 18.67], [-1.94, 5.4, 18.84], [-1.94, 3.15, 19.37], [-3.88, 1.81, 20.78], [-1.94, 8.0, 21.31], [-3.88, 5.36, 21.48], [-1.94, 2.72, 21.65], [-1.94, 0.47, 22.18], [-1.99, 7.52, 23.56], [-1.94, 5.3, 24.18], [-3.9, 2.67, 24.32], [-1.95, 0.15, 24.51], [-3.89, 6.22, 25.05], [-1.94, 4.94, 26.39], [-1.81, 3.0, 27.41], [-1.98, 8.26, 27.06], [-3.84, 6.15, 27.28], [-2.8, 4.24, 28.78], [-13.62, 6.69, 6.84], [-13.62, 4.45, 7.36], [-0.01, 1.99, 7.63], [-0.08, 7.52, 7.67], [-0.02, 5.38, 8.17], [-13.61, 4.14, 9.56], [-13.6, 1.85, 9.96], [-13.57, 7.63, 10.19], [-0.01, 4.98, 10.51], [-0.01, 2.8, 10.98], [-13.6, 1.41, 12.34], [0.0, 7.6, 12.88], [-13.6, 4.96, 13.05], [0.0, 2.32, 13.21], [0.0, 0.07, 13.75], [0.0, 7.17, 15.16], [0.0, 4.92, 15.69], [-13.6, 2.28, 15.86], [-13.6, 8.08, 16.03], [-13.6, 5.83, 16.56], [0.0, 4.49, 17.97], [0.0, 2.24, 18.5], [0.0, 8.04, 18.67], [-13.6, 5.4, 18.84], [-13.6, 3.15, 19.37], [0.0, 1.81, 20.78], [-13.6, 8.0, 21.31], [0.0, 5.36, 21.48], [-13.6, 2.72, 21.65], [-13.6, 0.47, 22.18], [-13.6, 7.6, 23.55], [-13.65, 5.37, 24.11], [0.07, 2.68, 24.34], [-13.68, 0.06, 24.48], [-0.02, 6.27, 24.99], [-13.6, 4.95, 26.36], [-13.73, 2.86, 26.94], [1.87, 8.36, 26.71], [-0.02, 6.24, 27.27], [0.1, 3.63, 27.98], [-3.64, 1.39, 49.18], [-7.84, 5.05, 48.6], [-8.91, 6.3, 48.81], [-5.59, 3.61, 47.92], [-4.87, 1.58, 47.31], [-4.98, 5.21, 47.78], [-4.79, 8.04, 47.41], [-3.37, 4.95, 47.33], [-9.44, 0.17, 47.47], [-9.36, 6.46, 47.07], [-7.97, 0.43, 46.75], [-1.72, 8.02, 46.62], [-7.49, 2.0, 46.84], [-5.82, 5.58, 46.3], [-7.69, 4.36, 46.15], [-9.08, 8.21, 45.65], [-4.31, 2.86, 45.32], [-2.88, 6.18, 44.92], [-8.3, 0.07, 45.16], [-2.15, 7.65, 45.06], [-7.99, 6.02, 44.55], [-9.5, 3.49, 44.21], [-6.63, 3.55, 44.26], [-5.29, 0.22, 44.55], [-5.13, 2.98, 43.79], [-5.22, 6.93, 43.71], [-4.34, 4.46, 43.28], [-8.22, 5.55, 42.88], [-10.07, 0.57, 42.86], [-9.56, 6.56, 42.55], [-7.37, 0.39, 42.58], [-6.86, 6.38, 42.25], [-8.71, 1.4, 42.24], [-3.84, 6.71, 41.84], [-3.03, 4.26, 41.43], [-3.04, 8.17, 41.25], [-4.93, 2.65, 40.89], [-10.29, 3.23, 40.87], [-7.53, 3.6, 40.71], [-8.87, 0.91, 40.55], [-6.05, 3.49, 40.01], [-8.66, 6.99, 39.93], [-5.29, 4.95, 39.83], [-3.85, 8.28, 39.74], [-5.85, 7.24, 39.47], [-9.21, 2.53, 39.01], [-2.47, 5.71, 38.75], [-9.77, 4.82, 38.65], [-6.4, 2.79, 38.55], [-9.02, 6.29, 38.48], [-8.13, 0.42, 37.93], [-7.53, 6.18, 37.77], [-4.77, 6.55, 37.62], [-3.34, 2.9, 37.59], [-3.28, 5.83, 37.24], [-5.24, 1.29, 37.05], [-2.48, 7.29, 36.64], [-6.36, 8.38, 36.24], [-8.2, 3.39, 36.22], [-9.64, 0.94, 35.9], [-5.5, 3.22, 35.94], [-6.94, 0.77, 35.61], [-6.84, 4.23, 35.6], [-3.92, 1.09, 35.2], [-9.89, 2.85, 34.78], [-3.13, 2.57, 34.66], [-3.02, 5.49, 34.11], [-8.47, 6.23, 34.16], [-5.54, 6.56, 33.97], [-7.08, 3.81, 33.94], [-4.08, 6.39, 33.22], [-8.91, 1.42, 33.01], [-3.28, 7.84, 33.11], [-3.99, 2.74, 33.2], [-6.01, 1.62, 32.83], [-7.22, 5.54, 32.39], [-9.21, 4.59, 31.72], [-7.81, 7.72, 31.53], [-4.44, 5.78, 31.74], [-9.01, 0.77, 31.49], [-6.25, 3.43, 31.48], [-7.41, 0.62, 31.08], [-4.74, 1.27, 31.04], [-9.91, 1.63, 30.43], [-10.38, 4.57, 30.5], [-3.53, 3.57, 30.64], [-9.82, 5.78, 29.35], [-6.94, 3.41, 29.86], [-6.95, 5.1, 29.73], [-5.48, 3.06, 29.0], [-10.44, 5.61, 49.18], [-1.04, 0.83, 48.6], [-2.11, 2.07, 48.81], [-12.38, 7.83, 47.92], [-11.67, 5.8, 47.31], [-13.72, 0.99, 47.78], [-13.53, 3.81, 47.41], [-12.11, 0.73, 47.33], [-0.69, 4.39, 47.47], [-2.56, 2.24, 47.07], [0.77, 4.65, 46.75], [-10.46, 3.8, 46.62], [1.25, 6.23, 46.84], [-14.56, 1.36, 46.3], [-0.89, 0.14, 46.15], [-2.28, 3.98, 45.65], [-11.11, 7.08, 45.32], [-11.62, 1.95, 44.92], [0.44, 4.29, 45.16], [-10.89, 3.42, 45.06], [-1.19, 1.8, 44.55], [-0.76, 7.71, 44.21], [-13.43, 7.77, 44.26], [-12.09, 4.45, 44.55], [-11.93, 7.2, 43.79], [-13.96, 2.71, 43.71], [-13.08, 0.24, 43.28], [-1.43, 1.33, 42.88], [-1.33, 4.79, 42.86], [-2.76, 2.34, 42.55], [-14.17, 4.61, 42.58], [-0.07, 2.16, 42.25], [0.03, 5.62, 42.24], [-12.58, 2.49, 41.84], [-11.77, 0.04, 41.43], [-11.78, 3.94, 41.25], [-11.73, 6.87, 40.89], [-1.55, 7.45, 40.87], [1.21, 7.82, 40.71], [-0.13, 5.13, 40.55], [-12.84, 7.71, 40.01], [-1.87, 2.77, 39.93], [-14.03, 0.73, 39.83], [-12.59, 4.06, 39.74], [-14.59, 3.02, 39.47], [-0.47, 6.76, 39.01], [-11.21, 1.49, 38.75], [-2.97, 0.6, 38.65], [-13.2, 7.01, 38.55], [-2.22, 2.06, 38.48], [0.61, 4.64, 37.93], [-0.73, 1.96, 37.77], [-13.51, 2.33, 37.62], [-10.13, 7.12, 37.59], [-12.02, 1.61, 37.24], [-12.04, 5.51, 37.05], [-11.22, 3.07, 36.64], [0.44, 4.16, 36.24], [0.54, 7.62, 36.22], [-0.89, 5.17, 35.9], [-12.3, 7.44, 35.94], [-13.74, 4.99, 35.61], [-0.04, 0.01, 35.6], [-10.72, 5.32, 35.2], [-1.14, 7.06, 34.75], [-9.96, 6.84, 34.65], [-11.79, 1.28, 34.15], [-1.61, 1.92, 34.22], [-14.28, 2.3, 33.74], [1.68, 8.0, 33.93], [-12.78, 2.07, 33.08], [-0.06, 5.47, 33.27], [-11.97, 3.5, 32.86], [-10.87, 6.99, 33.23], [-12.8, 5.79, 32.99], [-0.58, 1.18, 32.39], [-2.56, 0.19, 32.15], [-1.31, 3.52, 31.79], [-13.0, 1.29, 31.65], [-0.39, 4.93, 31.73], [-13.53, 7.34, 31.58], [-14.43, 4.6, 31.14], [-11.6, 5.62, 31.08], [-1.33, 5.95, 30.88], [-3.35, 0.32, 30.63], [-10.13, 8.0, 30.08], [-2.48, 1.69, 30.0], [-13.47, 7.0, 29.88], [0.65, 7.74, 29.44], [-12.23, 8.16, 29.5]], "largest_force_eV_per_A": 0.129}, "notes_on_the_results": {"warnings": ["Bi₂Se₃O₁₀'s bare levels, and so the dipole, are those of its partly filled plane, and may be far from a real surface's. So may the line-up, where the crystals hardly bond.", "The joined cell has rearranged, moving an atom of O in Bi₂O₂Se by 1.6 Å and an atom of O in Bi₂Se₃O₁₀ by 1.6 Å, and another search could end elsewhere.", "Alone, the slab of Bi₂Se₃O₁₀ has rearranged, moving an atom of O by 1.2 Å. Its bare levels are that slab's, and the work is measured against it.", "The comparison with measurements had no search of the whole zone, and took every spin–orbit shift from r²SCAN, so it doesn't test how the edges of Bi₂O₂Se and Bi₂Se₃O₁₀ are found here."]}, "run_times": ["structure search with the learned potential PET-MAD and D3 (340 atoms): 1,684 s on 16 vCPUs (AMD EPYC).", "r²SCAN+rVV10 potentials and edges of a bulk crystal in our DFT code, 2 runs (5 to 30 atoms): 5 to 12 s each on 16 vCPUs (AMD EPYC).", "HSE06 band edges of a bulk crystal in our DFT code (5 atoms): 6 s on 16 vCPUs (AMD EPYC).", "HSE06 band edges of a bulk crystal in our DFT code (30 atoms): 10 s on 60 vCPUs (AMD EPYC).", "r²SCAN+rVV10 relaxation of a slab in our DFT code, 3 runs (160 to 340 atoms): 251 to 3,571 s each on 16 vCPUs (AMD EPYC).", "r²SCAN+rVV10 single point of a slab in our DFT code (340 atoms): 612 s on 60 vCPUs (AMD EPYC).", "r²SCAN+rVV10 single point of a slab in our DFT code, 2 runs (160 to 180 atoms): 278 to 361 s each on 16 vCPUs (AMD EPYC).", "HSE06 band edges of Bi₂O₂Se, at listed points and over the zone, in our DFT code (5 atoms): 14 s on 16 vCPUs (AMD EPYC).", "HSE06 band edges of Bi₂O₂Se over the zone, without and with spin–orbit coupling, each started from r²SCAN, in our DFT code (5 atoms): 34 s on 16 vCPUs (Intel Xeon).", "HSE06 band edges of Bi₂Se₃O₁₀, at listed points and over the zone, in our DFT code (30 atoms): 31 s on 16 vCPUs (Intel Xeon).", "HSE06 band edges of Bi₂Se₃O₁₀ over the zone, without and with spin–orbit coupling, each started from r²SCAN, in our DFT code (30 atoms): 659 s on 16 vCPUs (Intel Xeon)."]}